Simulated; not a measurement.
{"series": "Thermal ALD from Co(acac)3 and SiH3N(CH3)2", "what_changes": "the film or its face", "about": "These values are gathered from the members' own records, and the series may have further members that aren't given here. A pair of members is compared in the methods that have both. The methods disagree on it if two put it in opposite orders, each by more than any stated margin, and it's otherwise too close to tell if one is within that margin. Signs are counted likewise. A percentage is null where the mean size is within the margin. Agreement between methods doesn't show that they're right.", "quantities": [{"quantity": "the lowest temperature at which one dose of the precursor by itself leaves a C atom a nm² in broken ligands, in K", "methods_and_checks": ["Our own mean-field simulations of thermal ALD on one face of the film, every 25 °C from 50 to 650 °C, with rate constants from plane-wave DFT: rev-vdW-DF2's structures and vibrations, and each functional's single points. Doses are 10 Pa of the precursor for 2 s and 100 Pa of each co-reactant for 10 s. optB88-vdW is close kin to rev-vdW-DF2, and RPBE has no dispersion, which can give a molecule a false barrier to landing. The model has only the film's own surface and buries free carbon only where a quantity says so, so it can miss the decomposition that ends a real window. It assumes that by-products never return, so that an uphill cycle can run, that a dose of Si or B limits itself, and that just one layer of a compound film can react in a cycle, and mixes freely. It also assumes that H and a co-reactant's own species don't crowd the precursor's, though in DFT's layers they do. Many windows rest on that, so a note gives rev-vdW-DF2's value with shared crowding where it differs. Each cycle has its own list of steps, whose choice can change a carbon-bearing precursor's growth hundreds of times, and decide whether there is any. A full layer can jam, since a step's products need their whole size in it, which can give a false lack of growth. Growth can be very sensitive to those sizes: making one residue 7% smaller cut one cycle's a hundredfold, and giving fragments that differ only in H their own sizes, in place of one, moved some onsets by over 200 K, in several functionals alike. Growth counts as the film's where it's near its composition, the precursor doesn't go on depositing with its residues, and no one foreign solid stays favoured, with over one atom a nm² of its foreign elements on the face, through all the doses (in unlimited growth, the precursor's) of the last cycle, or of most of the last ones where they swing. One usually is after some dose, so a real film may be impure. Growth doesn't count as self-limited where a longer dose of the precursor, or of a co-reactant with Al or Zn, was found to raise the deposit steeply, to several layers. All four functionals put every checked deposition from a halide, a carbonyl or RuO4 too far uphill, by about half of its enthalpy's mean size, so a lack of growth, or etching, may be false even where they agree. This model missed our pass mark against published processes (70% of each outcome right, and temperatures within 50 K, better than guessing their median and 75% in order). So did an earlier version, whose cases guided its changes. It ran at its own doses, on flat faces, and is fitted to no case, but wasn't built blind to any. Growth counted, self-limited or not, at any temperature that the paper tried, unless one foreign solid stayed favoured. The figures are rev-vdW-DF2's. Its new cases are too few for a pass. Of 6 processes that grew the metal, it grew it in 3, but all of those are just old cases with one more dose. In 6 that grew an oxide or a nitride, it grew no metal, but nothing else either. For 7 precursors, its temperatures of decomposition were a mean 219 K from the published ones (42% of the absolute temperature; +162 K with its sign), or 120 K (23%; +40 K) if their carbon can become graphite, against 85 K for guessing their median. Many of the published ones are only upper bounds, and one is disputed. On the old cases, which are no test of the changes, it grew the metal in 19 of the 24 that did (RPBE in 4, and rev-vdW-DF2 in 2 if every adsorbate crowds every other), and wrongly in 3 of the 11 that didn't. It was off by 78 K (16%; +58 K) in 18 lowest reported temperatures of growth, against 47 K for guessing, and by 267 K (50%; +255 K) in 8 of decomposition, or 126 K (24%; +37 K) with graphite, against 86 K. Temperatures outside 50 to 650 °C count as those ends, and without graphite 9 of the 15 precursors didn't decompose below 650 °C. Most of the processes that grew the metal burn the ligands of Ru, Rh or Ir, and none confirms the model's growth from a chloride, or of a silicide or an aluminide. The model also missed our pass mark on published processes for Co, Cu, Ni, Pt, W and four nitrides, with no silicide or aluminide among them. They were listed beforehand, but the model was then changed after runs on closely related cycles, and a few weren't calculated. In rev-vdW-DF2 it grew the metal in 13 of 15 that did (7 if every adsorbate crowds every other, and 4 in RPBE), though two of those were only a Cu precursor's own decomposition. The count stayed at 13 until more of nitrogen's steps were added, which made it 14, but that came after these results had been seen, so the gain is no test. It grew the metal in just 2 of 12 more that had been set aside as poorer tests. It grew a conducting nitride in 2 of 10 that did, and only from 450 °C. Of 28 that gave an oxide, another nitride or nothing, it wrongly grew the conductor in 11 (4 with that crowding), and nothing in 14. With O₂ or O₃ as the only co-reactant, all 12 processes of Co, Cu, Ni and W really gave oxides, but it gave the metal in 7. It was off by a mean 122 K (23% of the absolute temperature; +89 K with its sign) in 11 lowest reported temperatures of growth, most of all on the nitrides, against 79 K for guessing their median. In 11 temperatures of decomposition, many only bounds and none on Cu or Ni, it was off by 264 K (51%; +264 K), or 135 K (26%; +84 K) with graphite, against 66 K. Those figures count as 650 °C the 2 that didn't grow below that, and the 7 that didn't decompose (1 with graphite)."], "members": [{"member": "CoSi(100)", "note": "None up to 923 K in RPBE. Perhaps lower in rev-vdW-DF2, r²SCAN+rVV10 and optB88-vdW. The precursor's carbon has no sink in the model's main runs, so any that stays shuts the face, and limits the growth by assumption. A lack of deposition by the precursor alone, or a window's upper end, is therefore no sign that it's stable. In the other limit, if its carbon can also become graphite with no barrier, which may be too easy, the precursor alone first goes on depositing at 325 °C in rev-vdW-DF2. Only bare C atoms and chains become graphite, so any other fragments can jam the face, and delay that by over 100 K.", "rev-vdW-DF2": 323.0, "r²SCAN+rVV10": 323.0, "optB88-vdW": 323.0}, {"member": "CoSi₂(110)", "note": "None up to 923 K in RPBE. Perhaps lower in rev-vdW-DF2, r²SCAN+rVV10 and optB88-vdW. The precursor's carbon has no sink in the model's main runs, so any that stays shuts the face, and limits the growth by assumption. A lack of deposition by the precursor alone, or a window's upper end, is therefore no sign that it's stable. In the other limit, if its carbon can also become graphite with no barrier, which may be too easy, the precursor alone still stops up to 650 °C in rev-vdW-DF2. Other residues, or fragments that don't reach bare C, can still shut the face, so that is no sign of stability either.", "rev-vdW-DF2": 323.0, "r²SCAN+rVV10": 323.0, "optB88-vdW": 323.0}, {"member": "CoSi₂(111)", "note": "None up to 923 K in RPBE. Perhaps lower in rev-vdW-DF2, r²SCAN+rVV10 and optB88-vdW. Any metal from the precursor by itself grows at this compound face's rates, though it would soon cover the face, so such growth may be false. The precursor's carbon has no sink in the model's main runs, so any that stays shuts the face, and limits the growth by assumption. A lack of deposition by the precursor alone, or a window's upper end, is therefore no sign that it's stable. In the other limit, if its carbon can also become graphite with no barrier, which may be too easy, the precursor alone still stops up to 650 °C in rev-vdW-DF2. Other residues, or fragments that don't reach bare C, can still shut the face, so that is no sign of stability either.", "rev-vdW-DF2": 323.0, "r²SCAN+rVV10": 323.0, "optB88-vdW": 323.0}], "agreement": {"margin": 25.0, "all methods": {"on_each_member's_sign": {"agree": 3, "disagree": 0}, "on_each_pair's_order": {"agree": 0, "disagree": 0, "too_close_to_tell": 3}}, "r²SCAN+rVV10 against rev-vdW-DF2": {"on_each_member's_sign": {"agree": 3, "disagree": 0}, "on_each_pair's_order": {"agree": 0, "disagree": 0, "too_close_to_tell": 3}, "mean_difference": 0.0, "mean_absolute_difference_as_percent_of_the_mean_size": 0.0, "mean_absolute_difference_in_changes_between_members_as_percent_of_their_mean_size": null}, "optB88-vdW against rev-vdW-DF2": {"on_each_member's_sign": {"agree": 3, "disagree": 0}, "on_each_pair's_order": {"agree": 0, "disagree": 0, "too_close_to_tell": 3}, "mean_difference": 0.0, "mean_absolute_difference_as_percent_of_the_mean_size": 0.0, "mean_absolute_difference_in_changes_between_members_as_percent_of_their_mean_size": null}}}, {"quantity": "the width of the film's window of self-limited growth up to 400 °C, in K (25 for each temperature in it)", "methods_and_checks": ["Our own mean-field simulations of thermal ALD on one face of the film, every 25 °C from 50 to 650 °C, with rate constants from plane-wave DFT: rev-vdW-DF2's structures and vibrations, and each functional's single points. Doses are 10 Pa of the precursor for 2 s and 100 Pa of each co-reactant for 10 s. optB88-vdW is close kin to rev-vdW-DF2, and RPBE has no dispersion, which can give a molecule a false barrier to landing. The model has only the film's own surface and buries free carbon only where a quantity says so, so it can miss the decomposition that ends a real window. It assumes that by-products never return, so that an uphill cycle can run, that a dose of Si or B limits itself, and that just one layer of a compound film can react in a cycle, and mixes freely. It also assumes that H and a co-reactant's own species don't crowd the precursor's, though in DFT's layers they do. Many windows rest on that, so a note gives rev-vdW-DF2's value with shared crowding where it differs. Each cycle has its own list of steps, whose choice can change a carbon-bearing precursor's growth hundreds of times, and decide whether there is any. A full layer can jam, since a step's products need their whole size in it, which can give a false lack of growth. Growth can be very sensitive to those sizes: making one residue 7% smaller cut one cycle's a hundredfold, and giving fragments that differ only in H their own sizes, in place of one, moved some onsets by over 200 K, in several functionals alike. Growth counts as the film's where it's near its composition, the precursor doesn't go on depositing with its residues, and no one foreign solid stays favoured, with over one atom a nm² of its foreign elements on the face, through all the doses (in unlimited growth, the precursor's) of the last cycle, or of most of the last ones where they swing. One usually is after some dose, so a real film may be impure. Growth doesn't count as self-limited where a longer dose of the precursor, or of a co-reactant with Al or Zn, was found to raise the deposit steeply, to several layers. All four functionals put every checked deposition from a halide, a carbonyl or RuO4 too far uphill, by about half of its enthalpy's mean size, so a lack of growth, or etching, may be false even where they agree. This model missed our pass mark against published processes (70% of each outcome right, and temperatures within 50 K, better than guessing their median and 75% in order). So did an earlier version, whose cases guided its changes. It ran at its own doses, on flat faces, and is fitted to no case, but wasn't built blind to any. Growth counted, self-limited or not, at any temperature that the paper tried, unless one foreign solid stayed favoured. The figures are rev-vdW-DF2's. Its new cases are too few for a pass. Of 6 processes that grew the metal, it grew it in 3, but all of those are just old cases with one more dose. In 6 that grew an oxide or a nitride, it grew no metal, but nothing else either. For 7 precursors, its temperatures of decomposition were a mean 219 K from the published ones (42% of the absolute temperature; +162 K with its sign), or 120 K (23%; +40 K) if their carbon can become graphite, against 85 K for guessing their median. Many of the published ones are only upper bounds, and one is disputed. On the old cases, which are no test of the changes, it grew the metal in 19 of the 24 that did (RPBE in 4, and rev-vdW-DF2 in 2 if every adsorbate crowds every other), and wrongly in 3 of the 11 that didn't. It was off by 78 K (16%; +58 K) in 18 lowest reported temperatures of growth, against 47 K for guessing, and by 267 K (50%; +255 K) in 8 of decomposition, or 126 K (24%; +37 K) with graphite, against 86 K. Temperatures outside 50 to 650 °C count as those ends, and without graphite 9 of the 15 precursors didn't decompose below 650 °C. Most of the processes that grew the metal burn the ligands of Ru, Rh or Ir, and none confirms the model's growth from a chloride, or of a silicide or an aluminide. The model also missed our pass mark on published processes for Co, Cu, Ni, Pt, W and four nitrides, with no silicide or aluminide among them. They were listed beforehand, but the model was then changed after runs on closely related cycles, and a few weren't calculated. In rev-vdW-DF2 it grew the metal in 13 of 15 that did (7 if every adsorbate crowds every other, and 4 in RPBE), though two of those were only a Cu precursor's own decomposition. The count stayed at 13 until more of nitrogen's steps were added, which made it 14, but that came after these results had been seen, so the gain is no test. It grew the metal in just 2 of 12 more that had been set aside as poorer tests. It grew a conducting nitride in 2 of 10 that did, and only from 450 °C. Of 28 that gave an oxide, another nitride or nothing, it wrongly grew the conductor in 11 (4 with that crowding), and nothing in 14. With O₂ or O₃ as the only co-reactant, all 12 processes of Co, Cu, Ni and W really gave oxides, but it gave the metal in 7. It was off by a mean 122 K (23% of the absolute temperature; +89 K with its sign) in 11 lowest reported temperatures of growth, most of all on the nitrides, against 79 K for guessing their median. In 11 temperatures of decomposition, many only bounds and none on Cu or Ni, it was off by 264 K (51%; +264 K), or 135 K (26%; +84 K) with graphite, against 66 K. Those figures count as 650 °C the 2 that didn't grow below that, and the 7 that didn't decompose (1 with graphite)."], "members": [{"member": "CoSi(100)", "note": "The precursor's carbon has no sink in the model's main runs, so any that stays shuts the face, and limits the growth by assumption. A lack of deposition by the precursor alone, or a window's upper end, is therefore no sign that it's stable. In the other limit, if its carbon can also become graphite with no barrier, which may be too easy, the precursor alone first goes on depositing at 325 °C in rev-vdW-DF2. Only bare C atoms and chains become graphite, so any other fragments can jam the face, and delay that by over 100 K.", "rev-vdW-DF2": 0.0, "r²SCAN+rVV10": 0.0, "optB88-vdW": 0.0, "RPBE": 0.0}, {"member": "CoSi₂(110)", "note": "The precursor's carbon has no sink in the model's main runs, so any that stays shuts the face, and limits the growth by assumption. A lack of deposition by the precursor alone, or a window's upper end, is therefore no sign that it's stable. In the other limit, if its carbon can also become graphite with no barrier, which may be too easy, the precursor alone still stops up to 650 °C in rev-vdW-DF2. Other residues, or fragments that don't reach bare C, can still shut the face, so that is no sign of stability either.", "rev-vdW-DF2": 0.0, "r²SCAN+rVV10": 0.0, "optB88-vdW": 0.0, "RPBE": 0.0}, {"member": "CoSi₂(111)", "note": "Any metal from the precursor by itself grows at this compound face's rates, though it would soon cover the face, so such growth may be false. The precursor's carbon has no sink in the model's main runs, so any that stays shuts the face, and limits the growth by assumption. A lack of deposition by the precursor alone, or a window's upper end, is therefore no sign that it's stable. In the other limit, if its carbon can also become graphite with no barrier, which may be too easy, the precursor alone still stops up to 650 °C in rev-vdW-DF2. Other residues, or fragments that don't reach bare C, can still shut the face, so that is no sign of stability either.", "rev-vdW-DF2": 0.0, "r²SCAN+rVV10": 0.0, "optB88-vdW": 0.0, "RPBE": 0.0}], "agreement": {"margin": 25.0, "all methods but RPBE": {"on_each_member's_sign": {"agree": 0, "disagree": 0, "too_close_to_tell": 3}, "on_each_pair's_order": {"agree": 0, "disagree": 0, "too_close_to_tell": 3}}, "all methods": {"on_each_member's_sign": {"agree": 0, "disagree": 0, "too_close_to_tell": 3}, "on_each_pair's_order": {"agree": 0, "disagree": 0, "too_close_to_tell": 3}}, "r²SCAN+rVV10 against rev-vdW-DF2": {"on_each_member's_sign": {"agree": 0, "disagree": 0, "too_close_to_tell": 3}, "on_each_pair's_order": {"agree": 0, "disagree": 0, "too_close_to_tell": 3}, "mean_difference": 0.0, "mean_absolute_difference_as_percent_of_the_mean_size": null, "mean_absolute_difference_in_changes_between_members_as_percent_of_their_mean_size": null}, "optB88-vdW against rev-vdW-DF2": {"on_each_member's_sign": {"agree": 0, "disagree": 0, "too_close_to_tell": 3}, "on_each_pair's_order": {"agree": 0, "disagree": 0, "too_close_to_tell": 3}, "mean_difference": 0.0, "mean_absolute_difference_as_percent_of_the_mean_size": null, "mean_absolute_difference_in_changes_between_members_as_percent_of_their_mean_size": null}, "RPBE against rev-vdW-DF2": {"on_each_member's_sign": {"agree": 0, "disagree": 0, "too_close_to_tell": 3}, "on_each_pair's_order": {"agree": 0, "disagree": 0, "too_close_to_tell": 3}, "mean_difference": 0.0, "mean_absolute_difference_as_percent_of_the_mean_size": null, "mean_absolute_difference_in_changes_between_members_as_percent_of_their_mean_size": null}}}]}